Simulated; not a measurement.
{"formula": "SrGe2O5", "space_group": "P-1", "property": "infrared spectrum", "method": {"name": "r²SCAN, from the harmonic vibrations at Γ and the Born charges", "program": "dft", "known_error": "In our tests of r²SCAN on 200 measured infrared and Raman lines of 41 crystals, half of the frequencies were within 1.6% and nine in ten within 7%, soft ones worst, but no intensity was compared with a measurement."}, "notes": ["By symmetry, the optical modes are 21Ag, seen in Raman spectra alone; and 24Au, seen in infrared spectra alone.", "Only a few kinds of bond are examined in naming a mode's motion, so it may also stretch others.", "The lines are at their harmonic, transverse frequencies. Stability away from Γ wasn't calculated. Intensities are areas, averaged over directions and for a mole of the formula as it's written. A relative one has the largest as 100, and is null where symmetry forbids the line. Only the main shares of the kinetic energy are given.", "The remaining notes are on the crystal's structure and ground state.", "The gap in r²SCAN is typically 20 to 30% too narrow, by our tests."], "structure": {"cell": {"a": 5.565, "b": 5.632, "c": 6.936, "alpha": 105.64, "beta": 101.31, "gamma": 106.67}, "sites": [["Sr", "2i", 0.3459, 0.6777, 0.2216], ["Ge", "1a", 0, 0, 0], ["Ge", "1b", 0, 0, 0.5], ["Ge", "2i", 0.3018, 0.6818, 0.7314], ["O", "2i", 0.0385, 0.9141, 0.2362], ["O", "2i", 0.0797, 0.695, 0.8798], ["O", "2i", 0.2444, 0.3592, 0.5698], ["O", "2i", 0.2899, 0.8852, 0.5803], ["O", "2i", 0.3885, 0.2244, 0.0834]], "relaxed_in": "r²SCAN", "starting_structure": "a guess, made by putting other elements into another crystal's structure, and relaxing or resizing it with learned potentials"}, "values": {"infrared_active_lines": 24, "strongest_line_cm-1": 709, "its_intensity_km_per_mol": 899, "total_intensity_km_per_mol": 5575, "highest_polar_longitudinal_frequency_cm-1": 831, "lines": [{"frequency_cm-1": 78, "symmetry": "Ag", "relative_intensity": null, "raman_active": true, "kinetic_energy": "Sr 67%, Ge 17%, O 16%"}, {"frequency_cm-1": 120, "symmetry": "Au", "relative_intensity": 7, "raman_active": false, "kinetic_energy": "Sr 63%, Ge 24%"}, {"frequency_cm-1": 124, "symmetry": "Ag", "relative_intensity": null, "raman_active": true, "kinetic_energy": "O 48%, Sr 27%, Ge 25%"}, {"frequency_cm-1": 140, "symmetry": "Ag", "relative_intensity": null, "raman_active": true, "kinetic_energy": "Sr 57%, Ge 24%, O 18%"}, {"frequency_cm-1": 156, "symmetry": "Au", "relative_intensity": 12, "raman_active": false, "kinetic_energy": "Ge 75%, Sr 20%"}, {"frequency_cm-1": 164, "symmetry": "Ag", "relative_intensity": null, "raman_active": true, "kinetic_energy": "Sr 56%, O 23%, Ge 21%"}, {"frequency_cm-1": 164, "symmetry": "Au", "relative_intensity": 0, "raman_active": false, "kinetic_energy": "Sr 58%, Ge 32%"}, {"frequency_cm-1": 192, "symmetry": "Au", "relative_intensity": 3, "raman_active": false, "kinetic_energy": "Ge 73%, O 24%"}, {"frequency_cm-1": 212, "symmetry": "Au", "relative_intensity": 39, "raman_active": false, "kinetic_energy": "Ge 50%, Sr 29%, O 22%"}, {"frequency_cm-1": 219, "symmetry": "Ag", "relative_intensity": null, "raman_active": true, "kinetic_energy": "Sr 41%, Ge 36%, O 23%"}, {"frequency_cm-1": 225, "symmetry": "Ag", "relative_intensity": null, "raman_active": true, "kinetic_energy": "Ge 43%, Sr 33%, O 23%"}, {"frequency_cm-1": 226, "symmetry": "Au", "relative_intensity": 11, "raman_active": false, "kinetic_energy": "O 49%, Ge 34%, Sr 18%"}, {"frequency_cm-1": 252, "symmetry": "Au", "relative_intensity": 20, "raman_active": false, "kinetic_energy": "Ge 62%, O 37%"}, {"frequency_cm-1": 261, "symmetry": "Ag", "relative_intensity": null, "raman_active": true, "kinetic_energy": "O 82%"}, {"frequency_cm-1": 266, "symmetry": "Au", "relative_intensity": 16, "raman_active": false, "kinetic_energy": "O 60%, Ge 34%"}, {"frequency_cm-1": 285, "symmetry": "Ag", "relative_intensity": null, "raman_active": true, "kinetic_energy": "O 91%"}, {"frequency_cm-1": 288, "symmetry": "Au", "relative_intensity": 16, "raman_active": false, "kinetic_energy": "O 69%, Ge 27%"}, {"frequency_cm-1": 296, "symmetry": "Ag", "relative_intensity": null, "raman_active": true, "kinetic_energy": "O 58%, Ge 37%"}, {"frequency_cm-1": 302, "symmetry": "Au", "relative_intensity": 16, "raman_active": false, "kinetic_energy": "O 51%, Ge 48%"}, {"frequency_cm-1": 311, "symmetry": "Au", "relative_intensity": 18, "raman_active": false, "kinetic_energy": "Ge 62%, O 37%"}, {"frequency_cm-1": 324, "symmetry": "Au", "relative_intensity": 42, "raman_active": false, "kinetic_energy": "O 63%, Ge 33%"}, {"frequency_cm-1": 333, "symmetry": "Au", "relative_intensity": 35, "raman_active": false, "kinetic_energy": "O 70%, Ge 24%"}, {"frequency_cm-1": 345, "symmetry": "Ag", "relative_intensity": null, "raman_active": true, "kinetic_energy": "O 97%"}, {"frequency_cm-1": 351, "symmetry": "Ag", "relative_intensity": null, "raman_active": true, "kinetic_energy": "O 98%"}, {"frequency_cm-1": 378, "symmetry": "Au", "relative_intensity": 32, "raman_active": false, "kinetic_energy": "O 77%, Ge 21%"}, {"frequency_cm-1": 400, "symmetry": "Ag", "relative_intensity": null, "raman_active": true, "kinetic_energy": "O 91%"}, {"frequency_cm-1": 411, "symmetry": "Au", "relative_intensity": 31, "raman_active": false, "kinetic_energy": "O 77%, Ge 22%"}, {"frequency_cm-1": 436, "symmetry": "Ag", "relative_intensity": null, "raman_active": true, "kinetic_energy": "O 91%"}, {"frequency_cm-1": 437, "symmetry": "Au", "relative_intensity": 13, "raman_active": false, "kinetic_energy": "O 89%"}, {"frequency_cm-1": 454, "symmetry": "Ag", "relative_intensity": null, "raman_active": true, "kinetic_energy": "O 97%"}, {"frequency_cm-1": 473, "symmetry": "Au", "relative_intensity": 24, "raman_active": false, "kinetic_energy": "O 55%, Ge 45%"}, {"frequency_cm-1": 476, "symmetry": "Au", "relative_intensity": 34, "raman_active": false, "kinetic_energy": "O 74%, Ge 26%", "motion": "stretches Ge–O"}, {"frequency_cm-1": 484, "symmetry": "Ag", "relative_intensity": null, "raman_active": true, "kinetic_energy": "O 95%"}, {"frequency_cm-1": 523, "symmetry": "Ag", "relative_intensity": null, "raman_active": true, "kinetic_energy": "O 94%"}, {"frequency_cm-1": 536, "symmetry": "Au", "relative_intensity": 9, "raman_active": false, "kinetic_energy": "O 94%"}, {"frequency_cm-1": 628, "symmetry": "Ag", "relative_intensity": null, "raman_active": true, "kinetic_energy": "O 89%", "motion": "stretches Ge–O"}, {"frequency_cm-1": 674, "symmetry": "Ag", "relative_intensity": null, "raman_active": true, "kinetic_energy": "O 86%", "motion": "stretches Ge–O"}, {"frequency_cm-1": 681, "symmetry": "Au", "relative_intensity": 64, "raman_active": false, "kinetic_energy": "O 86%", "motion": "stretches Ge–O"}, {"frequency_cm-1": 709, "symmetry": "Au", "relative_intensity": 100, "raman_active": false, "kinetic_energy": "O 85%, Ge 15%", "motion": "stretches Ge–O"}, {"frequency_cm-1": 712, "symmetry": "Ag", "relative_intensity": null, "raman_active": true, "kinetic_energy": "O 85%", "motion": "stretches Ge–O"}, {"frequency_cm-1": 728, "symmetry": "Au", "relative_intensity": 71, "raman_active": false, "kinetic_energy": "O 85%", "motion": "stretches Ge–O"}, {"frequency_cm-1": 787, "symmetry": "Au", "relative_intensity": 2, "raman_active": false, "kinetic_energy": "O 94%", "motion": "stretches Ge–O"}, {"frequency_cm-1": 790, "symmetry": "Au", "relative_intensity": 4, "raman_active": false, "kinetic_energy": "O 96%", "motion": "stretches Ge–O"}, {"frequency_cm-1": 798, "symmetry": "Ag", "relative_intensity": null, "raman_active": true, "kinetic_energy": "O 100%", "motion": "stretches Ge–O"}, {"frequency_cm-1": 850, "symmetry": "Ag", "relative_intensity": null, "raman_active": true, "kinetic_energy": "O 93%", "motion": "stretches Ge–O"}]}, "ground_state": {"method": "r²SCAN", "program": "dft", "energy_above_hull_meV_per_atom": 10, "magnetic_order": "none"}, "notes_on_the_results": {"notes": ["The Born charges, as means over directions and each element's atoms, are 2.51 for Sr, 3.84 for Ge and −2.04 for O. A line's dipole needn't follow from the mean Born charges, since their principal values run from 3.01 to 4.85 for Ge and from −3.03 to −1.36 for O."]}, "run_times": {"this_property": ["r²SCAN DFPT Γ-point phonons, permittivity and Born charges with their ground state (16 atoms, 48 k-points, further k-points of its own for the field's response): 38 s on 16 vCPUs (AMD EPYC)."]}}